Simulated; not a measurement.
{"property": "nucleation of a metal on a surface: a small cluster, flat against heaped", "metal": "Sn", "atoms": 2, "substrate": "bare wurtzite ZnO(10-10)", "series": ["Sn clusters on bare wurtzite ZnO(10-10), by the number of atoms", "Clusters of 2 atoms on bare wurtzite ZnO(10-10), by the metal", "Clusters of 2 Sn atoms, by the substrate"], "slab": "The slab was cut from the bulk crystal, with 4 bilayers, of which the lowest 2 are held. Its back is bare and relaxed. Its cell has 128 atoms.", "method": "Plane-wave PAW DFT, with a dipole correction, a 2×2 k-mesh shifted off Γ and 0.03 eV of Gaussian smearing, from which the energies are extrapolated to none. r²SCAN+rVV10 (cutoff 570 eV) chose the structures. PBEsol (510 eV) and rev-vdW-DF2 (510 eV) relaxed those again wherever they give a value, with no wider search. All are on r²SCAN+rVV10's lattice. HSE06+D3(BJ) (510 eV) gives single points on r²SCAN+rVV10's structures. In the DFT code each final energy had a search for lower electronic states with collinear spins, which doesn't try every magnetic order. There is no spin–orbit, zero-point or thermal term, and no vibrations were calculated. The free atom is in each method's lowest state, which needn't be the real atom's.", "search": "The learned potentials PET-MAD-S v1.6.0 and PET-OMat-S v1.0.0 (with D3) and a third one relaxed 350 random, grown and altered starts, and any that split or came within 4.3 Å of its periodic image was dropped. r²SCAN+rVV10 at 450 eV on a 1×1 k-mesh shifted off Γ began to relax 12 of their low structures, and went on with 4, of which 2 had the full settings. A potential also chose some of the relaxations' steps, but every structure here ends on DFT's own forces (at most 0.06 eV/Å, or 0.08 in the other relaxed methods).", "definitions": "A cluster is heaped if an atom sits on top of others, or stands over 1.2 Å above one and clearly further from the slab, so an upright one counts. Any other is called flat, and can be tilted, puckered or even three-dimensional. Either may be a saddle. One under which a bond of the slab has parted counts apart, as reacted. Reactions, alloying and defects weren't searched for. But for their difference, the energies are of the lower of flat and heaped, and a positive binding is a gain.", "known_errors": "This method missed our own marks against measurements. In r²SCAN+rVV10, dimers' binding on metals had a median error of 47% (0.09 eV; always guessing the measured median gives 34%), too strong in 6 of 14, with the right sign in 10 of 11 changes over 0.1 eV. Lone atoms' binding, nearly all on metals, had a median error of 26% (0.53 eV; always guessing the measured median gives 15%), too strong in 21 of 26, with the right sign in 48 of 62 changes over 0.1 eV. Whether the flat cluster of six is the lower gave the observed wetting in 50 of 59 pairs, and wrongly said 'wets' in 9 and 'does not wet' in 0, while guessing that metals alone are wetted gets 50. No nitride, silica or passivated face was among these. A search of twice the effort from another seed, on 25 random pairs of this sort, ended over 0.1 eV lower for 8 of 129 structures and as much higher for 1 (by at most 1.2 eV, or 11% of that one's binding against free atoms). It found 6 forms that the first hadn't, and missed 3. With a denser mesh (and a metal one layer thicker) or a wider sheet, the binding per atom of 12 clusters of four against free atoms moved by at most 0.09 eV (2%). Heaped less flat moved by at most 0.11 eV (10% of its mean size), but for one case whose new search missed the lowest heap, by 2.0 eV.", "doubts": ["Some of these results are doubtful; see the notes after them."], "energies_eV": {"binding per atom, against lone adatoms": {"r²SCAN+rVV10": 0.52, "PBEsol": 0.46, "rev-vdW-DF2": 0.36, "HSE06+D3(BJ)": 0.61}, "binding of the last atom, against a lone adatom": {"r²SCAN+rVV10": 1.05, "PBEsol": 0.91, "rev-vdW-DF2": 0.72, "HSE06+D3(BJ)": 1.21}, "binding per atom, against free atoms": {"r²SCAN+rVV10": 2.93, "PBEsol": 2.99, "rev-vdW-DF2": 2.92, "HSE06+D3(BJ)": 2.89}}, "agreement_on_the_sign": {"binding per atom, against lone adatoms": "all 4 methods agree"}, "forms_not_found": {"heaped": "Of the heaped structures that r²SCAN+rVV10 followed, 2 became flat."}, "structures_in_r²SCAN+rVV10": {"surface_cell_ang": [[12.9, 0.0], [0.0, 10.39]], "flat": {"shape": "a line", "raised_atoms": 0, "distances_between_neighbours_ang": [2.85], "each_atom's_nearest_in_the_slab_ang": ["O 2.20", "O 2.24"], "heights_over_the_clean_slab's_highest_atom_but_H_ang": [1.94, 1.73], "largest_move_of_a_slab_atom_but_H_ang": 0.64, "bader_charge_e": 0.73, "atoms'_Hirshfeld_moments_muB": [0.0, 0.0], "moment_of_the_cell_muB": 0.0, "highest_filled_and_lowest_empty_level_on_the_mesh_from_the_vacuum_eV": [-4.88, -4.02], "binding_within_the_cluster_lifted_off_and_frozen_eV": 2.53, "binding_of_that_frozen_cluster_to_the_slab_eV": 3.33, "distance_to_its_periodic_image_ang": 10.1, "atoms_from_its_middle_ang": ["Sn 1.39 -0.30 0.11", "Sn -1.39 0.30 -0.11"], "nearest_slab_atoms_ang": ["O 1.18 -1.25 -1.87", "O -1.94 -1.10 -1.76", "Zn -2.13 2.18 -1.79", "Zn 1.01 1.98 -1.61", "Zn -0.37 -0.49 -2.88", "O -0.53 1.43 -2.84", "Zn 2.86 -0.54 -2.76"]}}, "states_in_HSE06+D3(BJ)": {"flat": {"moment_of_the_cell_muB": 0.0, "highest_filled_and_lowest_empty_level_on_the_mesh_from_the_vacuum_eV": [-5.02, -3.61]}, "clean slab": {"band_edges_from_the_vacuum_on_a_2x2_mesh_through_Gamma_eV": [-6.7, -4.17]}}, "lone_adatom": {"binding_against_the_free_atom_eV": {"r²SCAN+rVV10": 2.41, "PBEsol": 2.54, "rev-vdW-DF2": 2.56, "HSE06+D3(BJ)": 2.29}, "in_r²SCAN+rVV10": {"each_atom's_nearest_in_the_slab_ang": ["O 2.19, O 2.25"], "heights_over_the_clean_slab's_highest_atom_but_H_ang": [1.69], "largest_move_of_a_slab_atom_but_H_ang": 0.52, "bader_charge_e": 0.73, "atoms'_Hirshfeld_moments_muB": [0.0], "moment_of_the_cell_muB": 0.0, "highest_filled_and_lowest_empty_level_on_the_mesh_from_the_vacuum_eV": [-4.44, -4.01]}}, "free_atom's_unpaired_electrons": {"r²SCAN+rVV10": 2.0, "PBEsol": 2.0, "rev-vdW-DF2": 2.0, "HSE06+D3(BJ)": 2.0}, "clean_slab_in_r²SCAN+rVV10": {"band_edges_from_the_vacuum_on_a_2x2_mesh_through_Gamma_eV": [-5.91, -4.65]}, "notes_on_the_results": {"doubts": ["With 1 Sn a reacted structure lies lower in r²SCAN+rVV10, so the intact ones that the energies use are only metastable.", "The program questioned the state or energy of the free atom in PBEsol (fractionally_occupied_shell) and the free atom in rev-vdW-DF2 (fractionally_occupied_shell)."]}, "run_times": ["relaxations with a learned potential, and not DFT, 5 runs (129 to 130 atoms): 1 to 10 s each on one shared H100.", "search for a cluster's structures on the learned potential PET-MAD-S v1.6.0, 2 runs (129 to 130 atoms): 196 to 709 s each on 8 vCPUs (AMD EPYC, Intel Xeon).", "search for a cluster's structures on the learned potential PET-OMat-S v1.0.0, 2 runs (129 to 130 atoms): 260 to 623 s each on 8 vCPUs (AMD EPYC).", "r²SCAN+rVV10 points of a first look at a cluster, in the DFT code, 9 runs (129 to 130 atoms): 166 to 519 s each on 8 vCPUs (AMD EPYC, Intel Xeon).", "r²SCAN+rVV10 points of a first look at a cluster (first steps chosen on PET-MAD-S v1.6.0, corrected to them), in the DFT code, 6 runs (129 to 130 atoms): 175 to 393 s each on 8 vCPUs (AMD EPYC, AMD EPYC 9755, Intel Xeon).", "r²SCAN+rVV10 points of a first look at a cluster (first steps chosen on PET-OMat-S v1.0.0, corrected to them), in the DFT code, 8 runs (129 to 130 atoms): 149 to 861 s each on 8 vCPUs (AMD EPYC, AMD EPYC 9755, Intel Xeon).", "r²SCAN+rVV10 points that relax a cluster (first steps chosen on PET-MAD-S v1.6.0, corrected to them), in the DFT code, 3 runs (129 to 130 atoms): 49 to 710 s each on 8 vCPUs (AMD EPYC).", "r²SCAN+rVV10 points that relax a cluster, in the DFT code, 2 runs (129 to 130 atoms): 40 to 118 s each on 8 vCPUs (AMD EPYC, Intel Xeon).", "r²SCAN+rVV10 points that relax a cluster (first steps chosen on PET-OMat-S v1.0.0, corrected to them), in the DFT code, 4 runs (129 to 130 atoms): 109 to 643 s each on 8 vCPUs (AMD EPYC, Intel Xeon).", "r²SCAN+rVV10 points that relax a cluster, with the search for lower states (first steps chosen on PET-MAD-S v1.6.0, corrected to them), in the DFT code, 2 runs (129 to 130 atoms): 432 to 860 s each on 16 vCPUs (AMD EPYC, Intel Xeon).", "r²SCAN+rVV10 points that relax a cluster, with the search for lower states, in the DFT code, 2 runs (129 to 130 atoms): 263 to 435 s each on 16 vCPUs (AMD EPYC).", "PBEsol points that relax a cluster, with the search for lower states (first steps chosen on PET-MAD-S v1.6.0, corrected to them), in the DFT code, 2 runs (129 to 130 atoms): 183 to 676 s each on 16 vCPUs (AMD EPYC).", "rev-vdW-DF2 points that relax a cluster, with the search for lower states (first steps chosen on PET-MAD-S v1.6.0, corrected to them), in the DFT code, 2 runs (129 to 130 atoms): 226 to 257 s each on 16 vCPUs (AMD EPYC).", "HSE06+D3(BJ) single point of a cluster on its slab, with the search for lower states, in the DFT code, 2 runs (129 to 130 atoms): 1,395 to 2,707 s each on 32 vCPUs (AMD EPYC, AMD EPYC 9755).", "r²SCAN+rVV10 single points of a cluster lifted off its slab, with the search for lower states, in the DFT code (2 atoms): 54 s on 8 vCPUs (AMD EPYC).", "r²SCAN+rVV10 relaxation of a clean slab (128 atoms): 218 s on 16 vCPUs (AMD EPYC).", "test of whether clusters break a slab's bonds, on the learned potential PET-MAD-S v1.6.0 (132 atoms): 117 s on 4 vCPUs (Intel Xeon).", "test of whether clusters break a slab's bonds, on the learned potential PET-OMat-S v1.0.0 (132 atoms): 95 s on 4 vCPUs (Intel Xeon).", "drawing of a cluster's random starts, 8 runs (129 to 132 atoms): 3 to 4 s each on 4 vCPUs (AMD EPYC, Intel Xeon).", "r²SCAN+rVV10 points that relax a cluster, with the search for lower states (first steps chosen on PET-OMat-S v1.0.0, corrected to them), in the DFT code (129 atoms): 540 s on 16 vCPUs (AMD EPYC).", "PBEsol relaxation of a clean slab, 2 runs (128 atoms): 20 to 244 s each on 16 vCPUs (AMD EPYC).", "rev-vdW-DF2 relaxation of a clean slab, 2 runs (128 atoms): 34 to 273 s each on 16 vCPUs (AMD EPYC).", "r²SCAN+rVV10 single point of a clean slab, with the search for lower states, in the DFT code (128 atoms): 152 s on 16 vCPUs (AMD EPYC).", "r²SCAN+rVV10 states of a free atom in the DFT code (1 atoms): 113 s on 8 vCPUs (AMD EPYC).", "r²SCAN+rVV10 single point of a clean slab, for its band edges, in the DFT code (128 atoms): 11 s on one H200.", "PBEsol single point of a clean slab, with the search for lower states, in the DFT code (128 atoms): 90 s on 16 vCPUs (AMD EPYC).", "PBEsol states of a free atom in the DFT code (1 atoms): 78 s on 8 vCPUs (AMD EPYC).", "rev-vdW-DF2 single point of a clean slab, with the search for lower states, in the DFT code (128 atoms): 140 s on 16 vCPUs (AMD EPYC).", "rev-vdW-DF2 states of a free atom in the DFT code (1 atoms): 86 s on 8 vCPUs (AMD EPYC).", "HSE06+D3(BJ) single point of a clean slab, with the search for lower states, in the DFT code (128 atoms): 55 s on one H200.", "HSE06+D3(BJ) states of a free atom in the DFT code (1 atoms): 126 s on 8 vCPUs (AMD EPYC).", "HSE06+D3(BJ) single point of a clean slab, for its band edges, in the DFT code (128 atoms): 12 s on one H200."]}